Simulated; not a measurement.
{"formula": "Mn2BiTe", "space_group": "P-6m2", "property": "Bader charges", "method": {"name": "r²SCAN, with Bader's analysis of the density", "program": "our DFT code", "known_error": "In our tests on over 100 crystals, our DFT code's and VASP's mean charges of an element differed by 0.01 e in the median, and by about 0.3 e at most, in perchlorates, where our DFT code's match a calculation with all the electrons."}, "notes": ["A Bader charge is not an oxidation state: in a salt it's usually smaller, and in an alloy it also counts how the atoms share the space.", "Our own script averages the atoms' charges, and gives any maximum of the density on a bond between two like atoms of a non-metal or metalloid to those atoms.", "Electrons between the atoms, as in an electride, count as an atom's unless the density has a maximum there.", "The values leave out spin–orbit coupling.", "The remaining notes are on the crystal's structure and ground state.", "r²SCAN can give a metal moments that are too large, or that the real one lacks, and can choose the wrong order.", "r²SCAN's large moments on Mn made several metals' volumes over 5% too large in our tests."], "values": {"mean_charges_e": {"Mn": 0.83, "Bi": -0.69, "Te": -0.98}, "mean_basin_volumes_Å3": {"Mn": 14.6, "Bi": 34.6, "Te": 34.4}}, "structure": {"cell": {"a": 4.073, "c": 6.833}, "sites": [["Mn", "2g", 0, 0, 0.2576], ["Bi", "1c", "1/3", "2/3", 0], ["Te", "1f", "2/3", "1/3", 0.5]], "relaxed_in": "r²SCAN", "starting_structure": "a guess, made by putting other elements into a known structure and scaling its cell"}, "ground_state": {"method": "r²SCAN", "program": "our DFT code", "energy_above_hull_meV_per_atom": 99, "magnetic_order": "antiferromagnetic"}, "run_times": {"this_property": ["Our DFT code, r²SCAN single point with Bader charges (8 atoms, 1,280 k-points, spin-polarised): 29 s on 16 vCPUs (AMD EPYC)."]}}